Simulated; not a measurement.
{"series": "Guests on sites of N at the coherent twin boundary through the cations on (1 1 1) in rock-salt ZrN", "what_changes": "the guest", "about": "These values are gathered from the members' own records, and the series may have further members that aren't given here. A pair of members is compared in the methods that have both. The methods disagree on it if two put it in opposite orders, each by more than any stated margin, and it's otherwise too close to tell if one is within that margin. Signs are counted likewise. A percentage is null where the mean size is within the margin. Agreement between methods doesn't show that they're right.", "quantities": [{"quantity": "the segregation energy on the site nearest the fault's middle, in eV", "methods_and_checks": ["Each energy is against a site far from the fault, and is negative where the fault binds the guest. r²SCAN relaxed a member in our DFT code, with plane waves and PAW, and any other functional is a single point on that structure, scaled to its own volume but for HSE06 and TASK. These segregation energies haven't been checked against measurements."], "members": [{"member": "a vacancy of N", "note": "The two farthest sites differ by 0.106 eV, or 131% of the largest energy near the fault, so the reference is that uncertain.", "r2SCAN": 0.0, "PBEsol": -0.006, "RPBE": -0.007}, {"member": "B on a site of N", "note": "The two farthest sites differ by 0.084 eV, or 158% of the largest energy near the fault, so the reference is that uncertain.", "r2SCAN": 0.05, "PBEsol": 0.001, "RPBE": 0.024}, {"member": "C on a site of N", "note": "The two farthest sites differ by 0.049 eV, or 59% of the largest energy near the fault, so the reference is that uncertain.", "r2SCAN": 0.083, "PBEsol": 0.053, "RPBE": 0.067}, {"member": "O on a site of N", "note": "The two farthest sites differ by 0.092 eV, or 256% of the largest energy near the fault, so the reference is that uncertain.", "r2SCAN": -0.036, "PBEsol": -0.044, "RPBE": -0.022}, {"member": "F on a site of N", "note": "The two farthest sites differ by 0.182 eV, or 379% of the largest energy near the fault, so the reference is that uncertain.", "r2SCAN": 0.048, "PBEsol": 0.033, "RPBE": 0.069}, {"member": "Si on a site of N", "note": "The two farthest sites differ by 0.052 eV, or 12% of the largest energy near the fault, so the reference is that uncertain.", "r2SCAN": -0.424, "PBEsol": -0.418, "RPBE": -0.41, "r2SCAN in VASP": -0.422}, {"member": "Cl on a site of N", "note": "The two farthest sites differ by 0.160 eV, or 143% of the largest energy near the fault, so the reference is that uncertain.", "r2SCAN": -0.112, "PBEsol": -0.153, "RPBE": -0.089}], "agreement": {"margin": 0.01, "all methods": {"on_each_member's_sign": {"agree": 5, "disagree": 0, "too_close_to_tell": 2}, "on_each_pair's_order": {"agree": 18, "disagree": 0, "too_close_to_tell": 3}}, "PBEsol against r2SCAN": {"on_each_member's_sign": {"agree": 5, "disagree": 0, "too_close_to_tell": 2}, "on_each_pair's_order": {"agree": 19, "disagree": 0, "too_close_to_tell": 2}, "mean_difference": -0.0204, "mean_absolute_difference_as_percent_of_the_mean_size": 20.6, "mean_absolute_difference_in_changes_between_members_as_percent_of_their_mean_size": 13.3}, "RPBE against r2SCAN": {"on_each_member's_sign": {"agree": 6, "disagree": 0, "too_close_to_tell": 1}, "on_each_pair's_order": {"agree": 19, "disagree": 0, "too_close_to_tell": 2}, "mean_difference": 0.00329, "mean_absolute_difference_as_percent_of_the_mean_size": 16.1, "mean_absolute_difference_in_changes_between_members_as_percent_of_their_mean_size": 12.5}}}, {"quantity": "the segregation energy on the next site, 4.0 Å from the fault's middle, in eV", "methods_and_checks": ["Each energy is against a site far from the fault, and is negative where the fault binds the guest. r²SCAN relaxed a member in our DFT code, with plane waves and PAW, and any other functional is a single point on that structure, scaled to its own volume but for HSE06 and TASK. These segregation energies haven't been checked against measurements."], "members": [{"member": "a vacancy of N", "note": "The two farthest sites differ by 0.106 eV, or 131% of the largest energy near the fault, so the reference is that uncertain.", "r2SCAN": 0.081, "PBEsol": 0.045, "RPBE": 0.053}, {"member": "B on a site of N", "note": "The two farthest sites differ by 0.084 eV, or 158% of the largest energy near the fault, so the reference is that uncertain.", "r2SCAN": -0.053, "PBEsol": -0.063, "RPBE": -0.053}, {"member": "C on a site of N", "note": "The two farthest sites differ by 0.049 eV, or 59% of the largest energy near the fault, so the reference is that uncertain.", "r2SCAN": -0.038, "PBEsol": -0.037, "RPBE": -0.035}, {"member": "O on a site of N", "note": "The two farthest sites differ by 0.092 eV, or 256% of the largest energy near the fault, so the reference is that uncertain.", "r2SCAN": 0.026, "PBEsol": 0.04, "RPBE": 0.022}, {"member": "F on a site of N", "note": "The two farthest sites differ by 0.182 eV, or 379% of the largest energy near the fault, so the reference is that uncertain.", "r2SCAN": 0.018, "PBEsol": 0.033, "RPBE": 0.015}, {"member": "Si on a site of N", "note": "The two farthest sites differ by 0.052 eV, or 12% of the largest energy near the fault, so the reference is that uncertain.", "r2SCAN": -0.023, "PBEsol": -0.043, "RPBE": -0.035, "r2SCAN in VASP": -0.023}, {"member": "Cl on a site of N", "note": "The two farthest sites differ by 0.160 eV, or 143% of the largest energy near the fault, so the reference is that uncertain.", "r2SCAN": 0.071, "PBEsol": 0.066, "RPBE": 0.052}], "agreement": {"margin": 0.01, "all methods": {"on_each_member's_sign": {"agree": 7, "disagree": 0}, "on_each_pair's_order": {"agree": 17, "disagree": 0, "too_close_to_tell": 4}}, "PBEsol against r2SCAN": {"on_each_member's_sign": {"agree": 7, "disagree": 0}, "on_each_pair's_order": {"agree": 17, "disagree": 0, "too_close_to_tell": 4}, "mean_difference": -0.00586, "mean_absolute_difference_as_percent_of_the_mean_size": 32.6, "mean_absolute_difference_in_changes_between_members_as_percent_of_their_mean_size": 34.7}, "RPBE against r2SCAN": {"on_each_member's_sign": {"agree": 7, "disagree": 0}, "on_each_pair's_order": {"agree": 18, "disagree": 0, "too_close_to_tell": 3}, "mean_difference": -0.009, "mean_absolute_difference_as_percent_of_the_mean_size": 22.3, "mean_absolute_difference_in_changes_between_members_as_percent_of_their_mean_size": 20.9}}}]}